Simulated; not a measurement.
{"property": "binding of a point defect to a dislocation", "host": "Ta", "host_structure": "bcc", "dislocation": "⟨100⟩ edge dislocation", "burgers_vector": "⟨100⟩, 3.28 Å long", "line": "⟨011⟩", "glide_plane": "{011}", "defect": "Re in place of Ta", "series": ["Substitutes for Ta, and its vacancy, at the ⟨100⟩ edge dislocation in Ta, by defect", "Re in place of Ta at the dislocations of Ta, by dislocation", "Substitutional Re at the ⟨100⟩ edge dislocation in bcc elements, by host"], "definition": "The defect's energy in the perfect crystal less that at its best place found at the core, each over the same cell without it, so that a positive value means attraction. The defect is defined by the atoms added and removed, and may take any shape.", "cell": "A periodic cell of 408 atoms, 9.3 Å long along the line, has two straight dislocations of opposite sign. Each lies 19 Å from the nearest other, and the cell was strained to cancel its mean normal stresses across the line, which leaves shear stresses of up to 0.1 GPa. One dislocation takes the defect.", "method": "Plane-wave PAW DFT in our DFT code, at 0 K, with no vibrations or spin–orbit coupling. Every run has a cutoff of 330 eV (the middle of its fade, and below the program's default for many elements), with our DFT code's larger frozen core for Ta, and Gaussian smearing of 0.25 eV. PBEsol relaxed the structures, at its own lattice. The values in r²SCAN and RPBE are single points on those, scaled to each one's own volume. Each supercell's energy follows our DFT code's search for lower electronic states, magnetic ones included. The reference is a perfect supercell of 252 atoms with the same length along the line. Forces are under 0.02 eV/Å, with the atoms over 11 Å across the line from the defect held, on a 1×1×2 k-mesh that is shifted by a quarter step. Half-shifted meshes of 2×2×7 and 3×3×7 in the two cells, run from the same moments with no new search, change PBEsol's binding by +0.00 eV, which is added to each method's value. They also decide between places within 0.08 eV.", "search": "At the core the learned potential PET-MAD made 47 relaxations, from unlike sites and from random leaps. DFT relaxed 4 structures: the lowest of those and some sites picked for their strain or bonding. The perfect crystal was searched likewise, with 1 in DFT.", "known_errors": "This kind of calculation narrowly missed its check against measurements. r²SCAN gave 9 of 13 bindings within a factor of 1.5 (median error 18%), while H in Al, N in Fe, O in Ta and Ag in Al were 36 to 70% too weak. Differences between like cases had 13 of 16 signs right, but a median error of 53%, where 50% was allowed. That covers only the hosts Al, Fe, Ni, Cu, Ag, Ta and W. In a test with embedded-atom potentials, this cell bound a vacancy 25% more strongly in W and 1% more strongly in Fe than a cell over twice as wide. In 5 DFT repeats, a line at least half as long again changed the binding by 0.015 eV (3%) on average. In 11 random cases, a search twice as wide and from another seed changed none by over 0.03 eV (3%). On nine bindings in Al, Cu, Mo and W, eight of them in smaller cells, r²SCAN in VASP differed by 0.012 eV (2%) on average, and by at most 0.035 eV (9%). On 27 in Al, Nb and Ta it differed by 0.029 eV (4%) on average, and most for Fe, whose moments differed too: by 0.12 eV (14%) in Ta, and by 0.23 eV in Nb, where our DFT code found no binding. In 58 tests of r²SCAN, PBEsol and RPBE on small cells, these settings gave forces within 0.5% of those at 600 eV with the default cores.", "binding_energy_eV": {"PBEsol": 0.32, "r²SCAN": 0.34, "RPBE": 0.38}, "agreement": "All find attraction. They span 0.06 eV, or 17% of their mean size.", "by_place": {"about": "PBEsol's binding at each unlike place that it relaxed, on the relaxations' mesh, plus the finer meshes' change of the best place's binding. So the other rows can be 0.1 eV off.", "columns": ["x from the core's middle (Å)", "y", "the clean site's volume (% over the crystal's)", "nearest atoms", "binding (eV)"], "rows": [[0.3, -1.2, -9.6, "11 Ta at 2.59–3.17 Å", 0.32], [-1.1, -1.1, -3.0, "11 Ta at 2.63–3.21 Å", 0.21], [-13.6, -0.2, 0.0, "14 Ta at 2.77–3.31 Å", -0.02, "between the dislocations"], [1.2, 1.6, 23.6, "10 Ta at 2.61–3.23 Å", -0.64]]}, "structures_in_PBEsol": {"about": "Of the main states. Atoms are given in Å from the guest, with z along the line, and at the core y normal to {011}. The crystal's nearest neighbours are 2.84 Å apart. A Löwdin charge depends on its basis, and suits only a comparison of the two places.", "clean_core": {"atoms_unlike_the_crystal's_by_common_neighbour_analysis_in_4.64_ang_of_line": {"other": 10}}, "at_the_core": {"ang_from_the_core's_middle": 1.2, "side": "the extra half-plane's (compressed)", "clean_site's_Voronoi_volume_percent_over_the_crystal's": -9.6, "nearest_atoms": "11 Ta at 2.59–3.17 Å", "ang_off_its_site": 0.05, "host_atoms_that_moved_over_0.3_bonds": 0, "Lowdin_charge_e": 0.14, "moment_added_to_the_cell_muB": 0.0, "atoms": ["Re 0.00 0.00 0.00", "Ta -1.54 -2.09 0.00", "Ta 0.43 2.58 -0.01", "Ta 1.61 -2.08 0.00", "Ta -1.34 0.28 -2.27", "Ta -1.34 0.28 2.27", "Ta 1.42 0.36 2.25", "Ta 1.42 0.36 -2.25", "Ta -2.81 0.59 0.00", "Ta 2.93 0.52 0.00", "Ta 0.05 -2.16 2.32", "Ta 0.05 -2.16 -2.32"]}, "in_the_perfect_crystal": {"nearest_atoms": "14 Ta at 2.78–3.30 Å", "ang_off_its_site": 0.0, "host_atoms_that_moved_over_0.3_bonds": 0, "Lowdin_charge_e": 0.18, "moment_added_to_the_cell_muB": 0.0, "atoms": ["Re 0.00 0.00 0.00", "Ta 1.60 2.27 0.00", "Ta -1.60 -2.27 0.00", "Ta 1.60 -2.27 0.00", "Ta -1.60 2.27 0.00", "Ta -1.60 0.00 -2.27", "Ta 1.60 0.00 2.27", "Ta 1.61 0.00 -2.27", "Ta -1.61 0.00 2.27", "Ta 3.30 0.00 0.00", "Ta -3.30 0.00 0.00", "Ta 0.00 -2.33 -2.34", "Ta 0.00 2.33 2.34", "Ta 0.00 2.33 -2.34", "Ta 0.00 -2.33 2.34"]}}, "run_times": ["PBEsol relaxation of the host alone in the dipole's cell, with a search for lower electronic states, in our DFT code (408 atoms): 94 s on one H100.", "a search of a defect's sites and shapes, with the learned potential PET-MAD, 2 runs (252 to 408 atoms): 96 to 172 s each on 16 vCPUs (AMD EPYC).", "PBEsol relaxation of the defect in the dipole's cell, with a search for lower electronic states, in our DFT code, 4 runs (408 atoms): 90 to 110 s each on one H100.", "PBEsol single point of the host alone in the dipole's cell, on a finer mesh, in our DFT code (408 atoms): 31 s on one H100.", "PBEsol single point of the defect in the dipole's cell, on a finer mesh, in our DFT code (408 atoms): 30 s on one H100.", "r²SCAN single point of the defect in the dipole's cell, with a search for lower electronic states, in our DFT code (408 atoms): 132 s on one H100.", "r²SCAN single point of the host alone in the dipole's cell, with a search for lower electronic states, in our DFT code (408 atoms): 131 s on one H100.", "RPBE single point of the defect in the dipole's cell, with a search for lower electronic states, in our DFT code (408 atoms): 72 s on one H100.", "RPBE single point of the host alone in the dipole's cell, with a search for lower electronic states, in our DFT code (408 atoms): 87 s on one H100.", "PBEsol relaxation of the host alone in the perfect supercell, with a search for lower electronic states, in our DFT code (252 atoms): 33 s on one H100.", "PBEsol relaxation of the defect in the perfect supercell, with a search for lower electronic states, in our DFT code (252 atoms): 36 s on one H100.", "PBEsol single point of the host alone in the perfect supercell, on a finer mesh, in our DFT code (252 atoms): 27 s on one H100.", "PBEsol single point of the defect in the perfect supercell, on a finer mesh, in our DFT code (252 atoms): 23 s on one H100.", "r²SCAN single point of the defect in the perfect supercell, with a search for lower electronic states, in our DFT code (252 atoms): 55 s on one H100.", "r²SCAN single point of the host alone in the perfect supercell, with a search for lower electronic states, in our DFT code (252 atoms): 57 s on one H100.", "RPBE single point of the defect in the perfect supercell, with a search for lower electronic states, in our DFT code (252 atoms): 32 s on one H100.", "RPBE single point of the host alone in the perfect supercell, with a search for lower electronic states, in our DFT code (252 atoms): 38 s on one H100."]}